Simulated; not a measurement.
{"formula": "PtSiP", "space_group": "Pbca", "property": "orbital make-up of the electronic states", "method": {"name": "r²SCAN, with Löwdin's projections of the states", "program": "our DFT code", "known_error": "In our tests on 61 crystals, our DFT code and VASP agreed within 0.05 eV on a centre and 1 point on a share nine times in ten, but another choice of orbitals often changes a share by 10 to 60% of itself, and typically moves a centre by 0.1 eV, or by 0.3 for an early metal's d and 0.7 for a metal's p."}, "notes": ["Our DFT code projects the states on free atoms' orbitals, made orthogonal by Löwdin's method, and our own script averages over energy, so counts and shares are approximate.", "A shell's centre is the mean energy of the middle 80% of its filled states, over all its element's atoms, and its marks are the means around their 10% and 90% points. Its count includes its share of the bonds, so a formally empty shell has one too.", "Energies are from the valence-band top, and states are counted down to −12 eV, or −17 for Si 3p and P 3p. A shell may have gaps between its marks, so its centre is a mean and needn't be a level. Weight in a distant band can pull a mark far out, and the centre too.", "The shares of the highest filled and the lowest empty state are means over any states that are degenerate with them. Those within 0.3 eV can differ, since a flatter band nearby can outweigh that state.", "The rest of the states lies in shells that aren't named, such as most elements' outer s, or in no orbital, as between the atoms. Most metals' empty p shells aren't projected on, so their neighbours' counts and shares take in part of that weight.", "These states are calculated without spin–orbit coupling, which would split Pt 5d."], "caution": "The crystal's structure or ground state is in some doubt; see the notes after the results.", "values": {"filled_shells": {"Pt 5d": {"electrons_per_atom": 8.8, "centre_eV": -4.81, "lower_mark_eV": -7.2, "upper_mark_eV": -2.8}, "Si 3p": {"electrons_per_atom": 2.6, "centre_eV": -4.5, "lower_mark_eV": null, "upper_mark_eV": -1.2}, "P 3p": {"electrons_per_atom": 3.6, "centre_eV": -4.04, "lower_mark_eV": -7.9, "upper_mark_eV": -1.1}}, "shares_within_0.3_eV_of_the_valence_band_top_percent": {"P 3p": 39, "Si 3p": 34, "Pt 5d": 14, "the rest": 14}, "shares_within_0.3_eV_of_the_conduction_band_bottom_percent": {"P 3p": 32, "Pt 5d": 25, "Si 3p": 22, "the rest": 21}, "shares_of_the_highest_filled_state_percent": {"Si 3p": 40, "P 3p": 35, "Pt 5d": 11, "the rest": 14}, "shares_of_the_lowest_empty_state_percent": {"P 3p": 41, "Pt 5d": 26, "Si 3p": 11, "the rest": 23}}, "structure": {"cell": {"a": 5.968, "b": 5.974, "c": 10.747}, "sites": [["Pt", "8c", 0.0041, 0.1173, 0.1173], ["Si", "8c", 0.1308, 0.2421, 0.4183], ["P", "8c", 0.1142, 0.5017, 0.1722]], "relaxed_in": "r²SCAN", "starting_structure": "a guess, made by putting other elements into another crystal's structure, and relaxing or resizing it with learned potentials"}, "ground_state": {"method": "r²SCAN", "program": "our DFT code", "energy_above_hull_meV_per_atom": 35, "magnetic_order": "none"}, "notes_on_the_results": {"notes": ["Part of Si 3p lies far down, among the s bands, which pull its lower mark down to −9.9 eV, so that isn't given as a value.", "The remaining notes are on the crystal's structure and ground state.", "In r²SCAN, a gap as narrow as this crystal's is often half the real one, or less."]}, "run_times": {"this_property": ["Our DFT code, r²SCAN single point with density of states (24 atoms, 75 k-points, 600-point k-mesh for the density of states): 91 s on 16 vCPUs (Intel Xeon)."]}}